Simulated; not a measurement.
{"material": "Pnma Ca₂Ge(100) on Pm-3m BaZrO₃(100)", "family": "junctions of semiconductors and insulators", "design": {"substrate": "BaZrO3", "film": "Ca2Ge", "fit": 1}, "method": "One abrupt interface between two stoichiometric slabs in vacuum, at 0 K, with the film strained to the substrate. Indices are on the axes of each space group's standard setting. Each crystal was relaxed beforehand in r²SCAN+rVV10 in VASP. The learned potential PET-MAD ranked its faces and endings, and with D3 chose the arrangement, and but for magnetic metals and some other magnets set the film's thinning and inner displacements and each slab's far face, which DFT holds as they are. r²SCAN+rVV10 in our DFT code (PAW, 480 eV, dipole correction) relaxed up to 6 Å on each side of the interface, and the same atoms of each slab alone, for up to three pairs of endings. The values are those of the pair with the highest work of separation less the cost of its two cuts, which is the potential's. Band edges are those of the unstrained bulk crystals in HSE06, plus any spin–orbit shift from r²SCAN in VASP, lined up by the atoms' potentials in each slab's middle, and followed to the interface along any field there.", "check_against_measurements": {"summary": "The valence offsets were compared with published measurements on 103 pairs, whatever face was measured, and the conduction offsets on 40, many of them derived from measured gaps. They were 0.91 and 0.93 eV off (root mean square). Half of the valence offsets were within 0.38 eV, but 19 missed by over 1 eV, and the worst by 3.9 eV. Sorted afterwards, those with a face that is said to be made neutral by a partly filled plane, or with a warning of a field, did no better than predicting no change, and those with a gap of over 6 eV were about 1.2 eV off. The work and the dipole are unchecked. About a fifth of the library was added after this comparison: most of its magnets, ordered alloys and semimetals, every crystal of over 24 atoms, and those with Pr, Nd or a noble gas.", "properties": {"valence offset": {"bar": "missed, with a mean error in a change of 0.92 eV, against a bar of 0.35 and 1.76 for predicting no change", "least_change_taken_as_resolved": "0.95 eV"}, "conduction offset": {"bar": "missed, with a mean error in a change of 0.70 eV, against a bar of 0.35 and 1.42 for predicting no change", "least_change_taken_as_resolved": "0.95 eV"}}}, "warnings": ["Nothing tests whether the two crystals would react, or whether this interface could be grown. Other faces, endings or oxygen contents can give very different values."], "caution": "Some of these results are doubtful; see the notes after them.", "substrate": {"formula": "BaZrO3", "space_group": "Pm-3m", "lattice_lengths_A": [4.195, 4.195, 4.195], "face": "(100)", "cells_in_the_ending": 1, "outer_planes_before_relaxing": "ZrO₂, BaO at 2.1 Å", "hse06_gap_eV": 4.68, "r2scan_rvv10_gap_without_spin_orbit_coupling_eV": 3.74, "spin_orbit_coupling_included": true, "bare_ionisation_energy_eV": 6.45, "bare_electron_affinity_eV": 1.77}, "film": {"formula": "Ca2Ge", "space_group": "Pnma", "lattice_lengths_A": [7.615, 4.823, 8.999], "face": "(100)", "cells_in_the_ending": 1, "outer_planes_before_relaxing": "Ca, Ca at 1.0 Å, Ge₂ at 1.8 Å, Ca at 2.5 Å", "note": "The lattice lengths are the unstrained crystal's, and the bare levels the strained film's.", "hse06_gap_eV": 0.69, "r2scan_rvv10_gap_without_spin_orbit_coupling_eV": 0.56, "spin_orbit_coupling_included": true, "bare_ionisation_energy_eV": 2.56, "bare_electron_affinity_eV": 1.87}, "fit": "2 cells of Ca₂Ge(100) on 5 of BaZrO₃(100), with [010] along [012], in 88.0 Å² and 197 atoms; the film is strained by +4.2% and −2.8% in the plane and −0.5% along its normal", "values": {"valence_offset_eV": 4.41, "conduction_offset_eV": 0.42, "work_of_separation_J_per_m2": 1.76, "shortest_distance_across_A": 2.37, "interface_dipole_eV": 0.52, "alignment": "staggered (type II), with the lower conduction edge in BaZrO₃ and the higher valence edge in Ca₂Ge"}, "standard_errors": {}, "definitions": {"valence_offset_eV": "The film's valence edge less the substrate's.", "conduction_offset_eV": "The film's conduction edge less the substrate's.", "work_of_separation_J_per_m2": "The energy to part the interface into two relaxed slabs, with the film still strained.", "shortest_distance_across_A": "The shortest distance between an atom of the substrate and one of the film.", "interface_dipole_eV": "How far joining raises the film's levels against the substrate's, from where a common vacuum level puts them."}, "search": ["the learned potential PET-MAD, with D3's dispersion, relaxed 32 placings of 2 pairs of endings, and has a work of separation of 1.92 J/m² for this one", "BaZrO₃ ends, before relaxing and in one cell of its face, in ZrO₂, BaO at 2.1 Å", "Ca₂Ge ends, before relaxing and in one cell of its face, in Ca, Ca at 1.0 Å, Ge₂ at 1.8 Å, Ca at 2.5 Å"], "other_endings": ["in the same DFT with BaZrO₃ ending in BaO, ZrO₂ at 2.1 Å, which ranks 0.61 J/m² behind: valence offset +4.03 eV, conduction offset +0.04 eV, dipole +1.73 eV and work of separation 1.15 J/m² (its joined cell's furthest atom, of Ca, moved 3.19 Å; less sure, for a rearranged joined cell and a rearranged bare slab)"], "bonding": "shortest distance across 2.37 Å (Ca–O, the film's atom first); contacts within 1.17 times their covalent radii and 0.7 Å of both atoms' shortest: Ca–O 14.8 per nm² at 2.37–2.63 Å, Ge–Zr 3.4 per nm² at 2.80–3.28 Å, Ca–Zr 1.1 per nm² at 3.14 Å", "structure": {"cell_A": [[4.195, 8.389, 0.0], [-8.389, 4.195, 0.0], [0.0, 0.0, 56.0]], "symbols": "Ba O Zr O O Ba O Zr O O Ba O Zr O O Ba O Zr O O Ba O Zr O O Ba O Zr O O Ba O Zr O O Ba O Zr O O Ba O Zr O O Ba O Zr O O Ba O Zr O O Ba O Zr O O Ba O Zr O O Ba O Zr O O Ba O Zr O O Ba O Zr O O Ba O Zr O O Ba O Zr O O Ba O Zr O O Ba O Zr O O Ba O Zr O O Ba O Zr O O Ba O Zr O O Ba O Zr O O Ba O Zr O O Ca Ca Ge Ge Ca Ca Ca Ca Ge Ge Ca Ca Ca Ca Ge Ge Ca Ca Ca Ca Ge Ge Ca Ca Ca Ca Ge Ge Ca Ca Ca Ca Ge Ge Ca Ca Ca Ca Ge Ge Ca Ca Ca Ca Ge Ge Ca Ca Ca Ca Ge Ge Ca Ca Ca Ca Ge Ge Ca Ca Ca Ca Ge Ge Ca Ca Ca Ca Ge Ge Ca Ca", "substrate_atoms": 125, "positions_from_the_learned_potential_A": [[-4.19, 4.2, 7.08], [-2.11, 6.29, 6.93], [-2.1, 6.29, 8.97], [-4.2, 6.29, 8.99], [-2.1, 4.19, 8.99], [-4.19, 4.19, 11.14], [-2.1, 6.29, 11.12], [-2.1, 6.29, 13.21], [-4.19, 6.29, 13.21], [-2.1, 4.19, 13.21], [-4.19, 4.19, 15.31], [-2.1, 6.29, 15.31], [-2.1, 6.29, 17.4], [-4.19, 6.29, 17.4], [-2.1, 4.19, 17.4], [-4.19, 4.19, 19.5], [-2.1, 6.29, 19.5], [-2.1, 6.3, 21.54], [-4.19, 6.3, 21.61], [-2.09, 4.2, 21.61], [-4.21, 4.15, 23.6], [-2.09, 6.29, 23.68], [-2.2, 6.27, 25.67], [-4.25, 6.38, 25.66], [-2.13, 4.22, 25.91], [-4.19, 8.39, 7.08], [-2.11, 10.48, 6.93], [-2.1, 10.49, 8.97], [-4.2, 10.48, 8.99], [-2.1, 8.39, 8.99], [-4.19, 8.39, 11.14], [-2.1, 10.49, 11.12], [-2.1, 10.49, 13.21], [-4.19, 10.49, 13.21], [-2.1, 8.39, 13.21], [-4.19, 8.39, 15.31], [-2.1, 10.49, 15.31], [-2.1, 10.49, 17.4], [-4.19, 10.49, 17.4], [-2.1, 8.39, 17.4], [-4.19, 8.39, 19.5], [-2.1, 10.49, 19.5], [-2.1, 10.48, 21.59], [-4.2, 10.49, 21.63], [-2.11, 8.39, 21.63], [-4.23, 8.43, 23.6], [-2.11, 10.49, 23.75], [-1.99, 10.52, 25.92], [-4.15, 10.55, 26.02], [-2.1, 8.38, 25.9], [-8.38, 4.2, 7.08], [-6.3, 6.29, 6.93], [-6.29, 6.29, 8.97], [-0.0, 2.09, 8.99], [-6.29, 4.19, 8.99], [-4.19, 12.58, 11.14], [-6.29, 6.29, 11.12], [-6.29, 6.29, 13.21], [-0.0, 2.1, 13.21], [-6.29, 4.19, 13.21], [0.0, 0.0, 15.31], [-6.29, 6.29, 15.31], [-6.29, 6.29, 17.4], [-0.0, 2.1, 17.4], [-6.29, 4.19, 17.4], [0.0, 0.0, 19.5], [-6.29, 6.29, 19.5], [-6.29, 6.28, 21.54], [0.01, 2.09, 21.62], [-6.28, 4.19, 21.63], [-4.19, 12.53, 23.66], [-6.27, 6.29, 23.68], [-6.37, 6.28, 25.67], [0.0, 2.36, 25.48], [-6.16, 4.25, 25.85], [0.01, 4.2, 7.08], [2.09, 6.29, 6.93], [2.1, 6.29, 8.97], [-0.0, 6.29, 8.99], [2.1, 4.19, 8.99], [0.0, 4.19, 11.14], [2.1, 6.29, 11.12], [2.1, 6.29, 13.21], [0.0, 6.29, 13.21], [2.1, 4.19, 13.21], [-0.0, 4.19, 15.31], [2.1, 6.29, 15.31], [2.1, 6.29, 17.4], [0.0, 6.29, 17.4], [2.1, 4.19, 17.4], [-0.0, 4.19, 19.5], [2.1, 6.29, 19.5], [2.09, 6.3, 21.59], [-0.0, 6.31, 21.62], [2.1, 4.19, 21.62], [0.0, 4.22, 23.54], [2.12, 6.24, 23.74], [2.1, 6.38, 25.92], [-0.08, 6.34, 25.88], [-6.25, 8.39, 25.88], [0.01, 8.39, 7.08], [-2.11, 2.09, 6.93], [-2.1, 2.1, 8.97], [-0.0, 10.48, 8.99], [2.1, 8.39, 8.99], [0.0, 8.39, 11.14], [-2.1, 2.1, 11.12], [-2.1, 2.1, 13.21], [0.0, 10.49, 13.21], [2.1, 8.39, 13.21], [-0.0, 8.39, 15.31], [-2.1, 2.1, 15.31], [-2.1, 2.1, 17.4], [0.0, 10.49, 17.4], [2.1, 8.39, 17.4], [-0.0, 8.39, 19.5], [-2.1, 2.1, 19.5], [-2.09, 2.09, 21.58], [-0.0, 10.48, 21.63], [2.11, 8.39, 21.65], [0.0, 8.41, 23.69], [-2.1, 2.14, 23.7], [-2.03, 2.02, 25.77], [-4.1, 2.24, 25.69], [2.11, 8.41, 25.64], [0.16, 4.47, 49.07], [-3.17, 6.13, 48.58], [-2.45, 3.15, 47.95], [-5.67, 7.38, 47.55], [0.24, 1.81, 46.87], [-5.02, 4.44, 45.99], [-0.95, 5.03, 45.63], [-6.05, 7.57, 44.55], [-0.25, 2.06, 43.89], [-3.4, 6.25, 43.86], [-2.92, 3.39, 43.16], [-6.22, 5.03, 42.12], [0.22, 4.45, 41.84], [-3.08, 6.09, 40.8], [-2.6, 3.22, 40.1], [-5.75, 7.42, 40.07], [0.06, 1.89, 39.36], [-5.03, 4.45, 38.33], [-0.97, 5.03, 38.05], [-6.06, 7.59, 37.01], [-0.25, 2.06, 36.31], [-3.4, 6.25, 36.28], [-2.92, 3.39, 35.58], [-6.22, 5.03, 34.54], [0.22, 4.45, 34.26], [-3.08, 6.09, 33.22], [-2.6, 3.22, 32.52], [-5.81, 7.44, 32.57], [0.02, 1.79, 31.81], [-5.11, 4.34, 30.77], [-1.08, 5.01, 30.46], [-6.17, 7.45, 29.64], [-0.5, 2.15, 28.86], [-3.27, 6.38, 28.97], [-0.02, 4.29, 27.08], [-4.11, 4.16, 27.29], [2.26, 8.66, 49.07], [-1.07, 10.33, 48.58], [-0.35, 7.35, 47.95], [-3.57, 11.58, 47.55], [2.34, 6.0, 46.87], [-2.92, 8.63, 45.99], [1.15, 9.23, 45.63], [-3.95, 11.77, 44.55], [1.84, 6.25, 43.89], [-1.3, 10.44, 43.86], [-0.82, 7.59, 43.16], [-4.12, 9.22, 42.12], [2.31, 8.65, 41.84], [-0.99, 10.28, 40.8], [-0.5, 7.42, 40.1], [-3.65, 11.61, 40.07], [2.16, 6.08, 39.36], [-2.93, 8.64, 38.33], [1.12, 9.22, 38.05], [-3.97, 11.78, 37.01], [1.84, 6.25, 36.31], [-1.3, 10.44, 36.28], [-0.82, 7.59, 35.58], [-4.12, 9.22, 34.54], [2.31, 8.65, 34.26], [-0.99, 10.28, 33.22], [-0.5, 7.42, 32.52], [-3.62, 11.58, 32.64], [2.18, 6.21, 31.69], [-2.95, 8.81, 30.77], [1.15, 9.54, 30.27], [-4.11, 11.93, 28.36], [1.81, 6.14, 28.74], [-1.48, 10.5, 28.74], [-0.58, 7.84, 27.83], [-4.16, 8.47, 27.17]], "relaxed_positions_A": [[-4.19, 4.2, 7.08], [-2.11, 6.29, 6.93], [-2.1, 6.29, 8.97], [-4.2, 6.29, 8.99], [-2.1, 4.19, 8.99], [-4.19, 4.19, 11.14], [-2.1, 6.29, 11.12], [-2.1, 6.29, 13.21], [-4.19, 6.29, 13.21], [-2.1, 4.19, 13.21], [-4.19, 4.19, 15.31], [-2.1, 6.29, 15.31], [-2.1, 6.29, 17.4], [-4.19, 6.29, 17.4], [-2.1, 4.19, 17.4], [-4.19, 4.19, 19.5], [-2.1, 6.29, 19.5], [-2.1, 6.3, 21.56], [-4.19, 6.3, 21.58], [-2.08, 4.2, 21.58], [-4.2, 4.12, 23.65], [-2.05, 6.3, 23.67], [-2.2, 6.29, 25.67], [-4.23, 6.45, 25.6], [-2.13, 4.24, 25.87], [-4.19, 8.39, 7.08], [-2.11, 10.48, 6.93], [-2.1, 10.49, 8.97], [-4.2, 10.48, 8.99], [-2.1, 8.39, 8.99], [-4.19, 8.39, 11.14], [-2.1, 10.49, 11.12], [-2.1, 10.49, 13.21], [-4.19, 10.49, 13.21], [-2.1, 8.39, 13.21], [-4.19, 8.39, 15.31], [-2.1, 10.49, 15.31], [-2.1, 10.49, 17.4], [-4.19, 10.49, 17.4], [-2.1, 8.39, 17.4], [-4.19, 8.39, 19.5], [-2.1, 10.49, 19.5], [-2.09, 10.48, 21.62], [-4.19, 10.5, 21.62], [-2.12, 8.39, 21.59], [-4.22, 8.47, 23.64], [-2.06, 10.48, 23.73], [-2.01, 10.54, 25.97], [-4.16, 10.45, 25.85], [-2.07, 8.39, 25.9], [-8.38, 4.2, 7.08], [-6.3, 6.29, 6.93], [-6.29, 6.29, 8.97], [-0.0, 2.09, 8.99], [-6.29, 4.19, 8.99], [-4.19, 12.58, 11.14], [-6.29, 6.29, 11.12], [-6.29, 6.29, 13.21], [0.0, 2.1, 13.21], [-6.29, 4.19, 13.21], [0.0, 0.0, 15.31], [-6.29, 6.29, 15.31], [-6.29, 6.29, 17.4], [0.0, 2.1, 17.4], [-6.29, 4.19, 17.4], [0.0, 0.0, 19.5], [-6.29, 6.29, 19.5], [-6.29, 6.29, 21.57], [0.01, 2.1, 21.59], [-6.28, 4.19, 21.6], [-4.18, 12.52, 23.7], [-6.26, 6.3, 23.67], [-6.34, 6.28, 25.68], [0.03, 2.33, 25.46], [-6.1, 4.25, 25.79], [0.01, 4.2, 7.08], [2.09, 6.29, 6.93], [2.1, 6.29, 8.97], [-0.0, 6.29, 8.99], [2.1, 4.19, 8.99], [0.0, 4.19, 11.14], [2.1, 6.29, 11.12], [2.1, 6.29, 13.21], [0.0, 6.29, 13.21], [2.1, 4.19, 13.21], [0.0, 4.19, 15.31], [2.1, 6.29, 15.31], [2.1, 6.29, 17.4], [0.0, 6.29, 17.4], [2.1, 4.19, 17.4], [0.0, 4.19, 19.5], [2.1, 6.29, 19.5], [2.09, 6.3, 21.62], [-0.0, 6.32, 21.57], [2.1, 4.19, 21.59], [0.01, 4.22, 23.57], [2.07, 6.21, 23.73], [2.13, 6.38, 25.96], [-0.08, 6.34, 25.88], [-6.27, 8.38, 25.91], [0.01, 8.39, 7.08], [-2.11, 2.09, 6.93], [-2.1, 2.1, 8.97], [-0.0, 10.48, 8.99], [2.1, 8.39, 8.99], [0.0, 8.39, 11.14], [-2.1, 2.1, 11.12], [-2.1, 2.1, 13.21], [0.0, 10.49, 13.21], [2.1, 8.39, 13.21], [0.0, 8.39, 15.31], [-2.1, 2.1, 15.31], [-2.1, 2.1, 17.4], [0.0, 10.49, 17.4], [2.1, 8.39, 17.4], [0.0, 8.39, 19.5], [-2.1, 2.1, 19.5], [-2.09, 2.09, 21.61], [0.01, 10.48, 21.59], [2.11, 8.39, 21.64], [0.01, 8.42, 23.74], [-2.09, 2.16, 23.7], [-2.01, 2.01, 25.81], [-4.07, 2.21, 25.71], [2.12, 8.4, 25.59], [0.1, 4.48, 49.13], [-3.23, 6.15, 48.64], [-2.51, 3.17, 48.01], [-5.73, 7.4, 47.61], [0.18, 1.82, 46.93], [-5.08, 4.45, 46.04], [-1.01, 5.04, 45.69], [-6.11, 7.59, 44.6], [-0.31, 2.07, 43.95], [-3.46, 6.26, 43.92], [-2.98, 3.41, 43.21], [-6.28, 5.04, 42.18], [0.16, 4.47, 41.89], [-3.14, 6.1, 40.86], [-2.66, 3.24, 40.15], [-5.81, 7.43, 40.13], [0.01, 1.9, 39.42], [-5.09, 4.46, 38.39], [-1.03, 5.04, 38.1], [-6.12, 7.6, 37.07], [-0.31, 2.07, 36.37], [-3.46, 6.26, 36.34], [-2.98, 3.41, 35.63], [-6.28, 5.04, 34.6], [0.16, 4.47, 34.31], [-3.14, 6.1, 33.28], [-2.66, 3.24, 32.57], [-5.83, 7.42, 32.56], [-0.06, 1.84, 31.85], [-5.06, 4.34, 30.84], [-1.15, 5.01, 30.49], [-6.23, 7.41, 29.61], [-0.78, 2.19, 28.84], [-3.3, 6.37, 28.98], [-0.04, 4.3, 27.1], [-4.06, 4.08, 27.36], [2.2, 8.68, 49.13], [-1.13, 10.34, 48.64], [-0.41, 7.36, 48.01], [-3.63, 11.59, 47.61], [2.28, 6.02, 46.93], [-2.98, 8.65, 46.04], [1.09, 9.24, 45.69], [-4.01, 11.78, 44.6], [1.79, 6.27, 43.95], [-1.36, 10.46, 43.92], [-0.88, 7.6, 43.21], [-4.18, 9.24, 42.18], [2.25, 8.66, 41.89], [-1.05, 10.29, 40.86], [-0.56, 7.43, 40.15], [-3.71, 11.63, 40.13], [2.1, 6.1, 39.42], [-2.99, 8.66, 38.39], [1.06, 9.24, 38.1], [-4.02, 11.8, 37.07], [1.79, 6.27, 36.37], [-1.36, 10.46, 36.34], [-0.88, 7.6, 35.63], [-4.18, 9.24, 34.6], [2.25, 8.66, 34.31], [-1.05, 10.29, 33.28], [-0.56, 7.43, 32.57], [-3.65, 11.6, 32.48], [2.11, 6.17, 31.74], [-2.98, 8.76, 30.84], [1.02, 9.5, 30.4], [-4.14, 11.96, 28.96], [1.81, 6.13, 28.75], [-1.57, 10.47, 28.73], [-0.54, 7.86, 27.83], [-4.14, 8.51, 27.22]], "largest_force_eV_per_A": 0.075}, "notes_on_the_results": {"known_limit": "An outer plane is only partly filled on Ca₂Ge(100) (which keeps Ca of a plane of Ca₂). Such a face's bare levels may be far from a real surface's, and so may the line-up where the crystals hardly bond. The comparison with measurements didn't count these among its partly filled polar planes. Where a line on other endings gives only their values, their warnings weren't printed. Such an ending may have a field, charge in its bands, next to no gap or rearranged atoms, as about half of those in a test of junctions did.", "warnings": ["The slab of BaZrO₃ carries a field, by which its levels are put 0.17 eV lower at the interface than in its middle. The values are less sure for that.", "The joined cell has rearranged, moving an atom of Ca in Ca₂Ge by 3.2 Å, and another search could end elsewhere.", "Alone, the slab of Ca₂Ge has rearranged, moving an atom of Ca by 3.3 Å. Its bare levels are that slab's, and the work is measured against it."]}, "run_times": ["structure search with the learned potential PET-MAD and D3 (197 atoms): 615 s on 16 vCPUs (AMD EPYC).", "r²SCAN+rVV10 potentials and edges of a bulk crystal in our DFT code, 2 runs (5 to 12 atoms): 5 to 6 s each on 16 vCPUs (AMD EPYC).", "HSE06 band edges of a bulk crystal in our DFT code, 2 runs (5 to 12 atoms): 5 to 10 s each on 16 vCPUs (AMD EPYC).", "r²SCAN+rVV10 relaxation of a slab in our DFT code, 2 runs (197 atoms): 1,280 to 3,769 s each on 16 vCPUs (AMD EPYC, Intel Xeon).", "r²SCAN+rVV10 single point of a slab in our DFT code (197 atoms): 1,186 s on 16 vCPUs (Intel Xeon).", "r²SCAN+rVV10 relaxation of a slab in our DFT code, 4 runs (72 to 197 atoms): 41 to 726 s each on 16 vCPUs (AMD EPYC, Intel Xeon).", "r²SCAN+rVV10 single point of a slab in our DFT code, 4 runs (72 to 197 atoms): 22 to 202 s each on 16 vCPUs (AMD EPYC, Intel Xeon)."]}